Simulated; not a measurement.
{"formula": "CaMgP2O7", "space_group": "P-1", "property": "elastic stiffness", "method": {"name": "r²SCAN, from the stresses under strains of about 1% with the atoms relaxed, at 0 K", "program": "dft", "known_error": "In our tests of r²SCAN on semiconductors and insulators without moments, the bulk modulus was typically 6% from the measured one (167 crystals), and the shear modulus 4%, mostly too high (57)."}, "notes": ["The constants are the independent ones, in Voigt's notation, with x along a and y in the plane of a and b.", "The first three moduli are a polycrystal's, as Hill's means of Reuss's and Voigt's bounds, and they give the sound speeds and the Debye temperature. The hydrostatic bulk modulus is a single crystal's, in the limit of zero pressure. The minimum conductivity is Cahill's estimate of what vibrations alone would carry in the same solid fully disordered, at high temperature, and isn't the crystal's.", "An elastically stable crystal can still have unstable vibrations.", "The remaining notes are on the crystal's structure and ground state.", "The gap in r²SCAN is typically 20 to 30% too narrow, by our tests."], "structure": {"cell": {"a": 6.437, "b": 6.531, "c": 6.622, "alpha": 66.14, "beta": 87.03, "gamma": 82.52}, "sites": [["Ca", "2i", 0.14, 0.2313, 0.3203], ["Mg", "2i", 0.3512, 0.4017, 0.7251], ["P", "2i", 0.142, 0.7307, 0.2493], ["P", "2i", 0.3709, 0.8615, 0.8276], ["O", "2i", 0.029, 0.3949, 0.7828], ["O", "2i", 0.066, 0.8838, 0.3631], ["O", "2i", 0.2195, 0.8947, 0.0169], ["O", "2i", 0.2716, 0.7066, 0.7534], ["O", "2i", 0.3283, 0.5542, 0.3646], ["O", "2i", 0.3743, 0.1023, 0.6575], ["O", "2i", 0.4158, 0.244, 0.063]], "relaxed_in": "r²SCAN", "starting_structure": "a guess, made by putting other elements into another crystal's structure, and relaxing or resizing it with learned potentials"}, "values": {"bulk_modulus_GPa": 78.2, "shear_modulus_GPa": 47.0, "young_modulus_GPa": 118, "poisson_ratio": 0.25, "elastically_stable": true, "elastic_constants_GPa": {"C11": 154, "C12": 58.5, "C13": 51.2, "C22": 199, "C23": 49.2, "C33": 95.6, "C44": 43.0, "C55": 68.5, "C66": 53.2, "C14": 3.3, "C15": -6.9, "C16": -5.6, "C24": -7.0, "C25": -0.9, "C26": 19.0, "C34": -13.1, "C35": -16.4, "C36": -14.7, "C45": -13.3, "C46": -0.4, "C56": 5.5}, "density_g_per_cm3": 3.14, "hydrostatic_bulk_modulus_GPa": 71.3, "bulk_modulus_bounds_GPa": [71.3, 85.2], "shear_modulus_bounds_GPa": [41.8, 52.3], "universal_anisotropy_index": 1.4, "bulk_over_shear_modulus": 1.66, "young_moduli_along_x_y_z_GPa": [117, 152, 60.2], "linear_compressibilities_along_x_y_z_per_TPa": [2.8, 1.85, 9.39], "longitudinal_sound_speed_km_per_s": 6.7, "transverse_sound_speed_km_per_s": 3.87, "mean_sound_speed_km_per_s": 4.3, "debye_temperature_K": 567, "minimum_lattice_thermal_conductivity_W_per_m_K": 1.6}, "ground_state": {"method": "r²SCAN", "program": "dft", "energy_above_hull_meV_per_atom": 0, "magnetic_order": "none"}, "run_times": {"this_property": ["r²SCAN relaxation in a fixed cell for the elastic constants, 13 runs (22 atoms, 80 k-points): from 20 s (2 steps) to 41 s (6 steps) on 16 vCPUs (AMD EPYC), summing to 6.0 min."]}}